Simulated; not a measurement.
{"reaction": "SiH2I2 + GeH2 → GeH3SiHI2", "what": "Insertion in the gas: GeH2 inserts into the Si–H bond.", "about": "One reaction of two uncharged molecules in the gas. The first is a precursor for atomic layer or chemical vapour deposition, a fragment of one or the product of its earlier exchanges, and the other a co-reactant, etchant, by-product or radical that it may meet. Such reactions run where doses overlap, and are only analogues of those on a surface. The reaction was listed by rule, so the same pair may react faster in another way, and its molecules may never have been made. Each is taken as a monomer, though some, such as BH3 and many of Al's, dimerise. Formulas show which atoms are joined, and no multiple bonds.", "method": {"program": "PySCF 2.15.1, in Gaussian basis sets with density fitting. Elements beyond Kr have scalar-relativistic core potentials, and lighter ones no relativity.", "search": "The learned potential OrbMol-v2 searched each molecule's shapes, conformers and spins. It sought the path from random guesses with the bonds half made, and by drawing the free molecules together, and followed each saddle down on both sides. Isomers of one complex are taken to interconvert freely.", "structures": "The lowest few forms of each molecule and the lowest path's saddles were relaxed in ωB97X-D3(BJ), in def2-TZVP with def2-SVP on C and H. So were that path's intermediates, and the reactants' complex and the deepest one where the potential binds them by over 34 kJ/mol, in one whole spin. That functional also gave the harmonic vibrations (by finite differences), the dipoles, the Mayer bond orders and the Hirshfeld charges, whose free atoms are spherical, spin-restricted Hartree–Fock ones.", "energies": "Single points on those structures in def2-TZVPD, with no counterpoise correction. ωB97M-V is the main method, and each molecule has the spin that is lowest in it. Open shells are unrestricted, and so is a singlet saddle, pair's complex or molecule with a partly filled d shell, where ωB97X-D3(BJ) finds that lower. Those states were tested for stability only in that functional, from which the others start. The d⁰ molecules of Cr, Ru and Os were tested too, unless a doubt says otherwise, but are taken as open shells only where all four functionals prefer that by 8 kJ/mol or more, since exact exchange favours it. Other singlet molecules are restricted and untested. r²SCAN has no exact exchange, and usually puts barriers too low. Spin–orbit coupling is left out, but for the levels of free O, OH and halogen atoms, which are from separate first-order PBE0 runs in our DFT code.", "CCSD(T)": "On restricted Hartree–Fock orbitals with a frozen core, in def2-TZVPP, plus MP2's change on going to def2-QZVPP. It isn't extrapolated to a complete basis. Transition metals' outer s and p shells, and the d shells of Ga to Br and In to I, are correlated in these valence bases with no counterpoise correction, which overbinds their saddles and complexes (by up to 26 kJ/mol, or 39%, in a few tests in MP2).", "thermal_terms": "Ideal gases at 1 bar, of rigid rotors with unscaled harmonic vibrations, each in one conformer. The entropy of modes under about 100 cm⁻¹ is damped by Grimme's formula. All the methods share these terms.", "rates": "Transition-state theory from the free reactants over each saddle, with Eckart's tunnelling. That is in series with their meeting, as hard spheres 5 Å across, and with the products' parting, by detailed balance with such a meeting (or for a single product, with its falling apart at kT/h). They're forward rates, in the limit of high pressure, with any complex in a steady state. An error of 10 kJ/mol changes one eightfold at 300 °C. The shared entropies' error can be tenfold too, and isn't in the spread."}, "known_errors": ["Against measurements on small molecules, ωB97M-V missed three of our five marks. Its reaction enthalpies are off by 7 kJ/mol on average (8%) in 27 cases with no transition metal, which passed, and by 20 (24%) in 14 with one, which missed. Its 16 rates of abstraction are off threefold on average, which passed. Its 12 other rates are off twentyfold, and their changes between like cases by 106%, which missed. The worst are its only two of transition metals: Ti(NMe2)4 with NH3 is ten million times too slow, for no known reason, and Fe(CO)4 with H2, which changes spin, 20,000 times too fast. Its 20 activation energies are off by 7 kJ/mol (42%), which missed. In that order CCSD(T), which lacks that Ti case, is off by 6%, 16%, elevenfold, eightfold and 21%. Four more cases have no calculated rate. Nearly all the rates are of silanes and germanes, and none is of Mo, W, Ru, Rh or Ir, nor of an exchange between centres, a silylation, an addition to an oxo or a transfer of O.", "In 47 random cases with a rate, most of them small, a separate search from other random starts gave one over ten times higher in 1 (2%), by 300,000 times, and over ten times lower in 2.", "DFT refines only the potential's lowest saddle for a stage, unless that fails. "], "molecules": {"SiH2I2": {"spin": "singlet", "reacting_bonds": ["Si–H 1.48 Å, order 0.94"], "charges_e": ["Si +0.24"], "dipole_D": 0.84, "symmetry_number": 2}, "GeH2": {"spin": "singlet", "dipole_D": 0.05, "symmetry_number": 2}, "GeH3SiHI2": {"spin": "singlet", "reacting_bonds": ["Si–Ge 2.35 Å, order 0.95", "Ge–H 1.53 Å, order 0.96"], "charges_e": ["Si +0.16", "Ge +0.18"], "dipole_D": 1.19, "symmetry_number": 1}}, "the_parted_bond_in_the_product": "Si–H 3.17 Å, order 0.00", "reaction_enthalpy_at_298_K_kJ_mol": {"ωB97M-V": -173.6, "PW6B95-D3(BJ)": -180.2, "PBE0-D3(BJ)": -197.7, "r²SCAN-D4": -199.6, "CCSD(T)": -186.5, "range": "26.0 kJ/mol, 14% of their mean size", "signs": "agree"}, "of_which_zero_point_kJ_mol": 12.1, "reaction_entropy_at_298_K_J_mol_K": -148.2, "ωB97M-V_reaction_free_energy_at_1_bar_kJ_mol": {"100 °C": -117.7, "200 °C": -102.1, "300 °C": -86.6, "400 °C": -71.2}, "rates": {"°C": [100, 200, 300, 400], "log10_rate_constant_cm3_per_molecule_and_s": {"ωB97M-V": [-10.7, -11.3, -11.6, -11.9], "PW6B95-D3(BJ)": [-9.9, -10.4, -10.9, -11.3], "PBE0-D3(BJ)": [-9.6, -9.9, -10.4, -10.8], "r²SCAN-D4": [-9.6, -9.8, -10.3, -10.7], "CCSD(T)": [-10.3, -10.9, -11.4, -11.6], "range": [1.1, 1.5, 1.3, 1.2]}, "ωB97M-V_log10_chance_per_collision": [-1.1, -1.8, -2.2, -2.4], "ωB97M-V_limited_at_300_°C_by": "a saddle", "ωB97M-V_tunnelling_factor_at_the_highest_saddle": [1.0, 1.0, 1.0, 1.0]}, "doubts": ["A single product has to lose its energy in collisions, so at a reactor's low pressure the rate can be far lower, or the product may fall apart in another way.", "Some of these results are doubtful; see the notes after them."], "notes_on_the_results": {"doubts": ["On the potential the singlet saddle's descent towards the products stops in a strained form, about 158 kJ/mol over them. The way between the two wasn't sought, so the barrier may be higher.", "In DFT the singlet path stops at an intermediate, and the rest of the way wasn't followed, so a higher saddle may have been missed.", "Its highest saddle lies below the free reactants in electronic energy, where transition-state theory overstates the rate. No barrier was sought on the way into the complex before it."]}, "run_times": ["search over shapes, conformers and spins, with the learned potential OrbMol-v2, 3 runs (3 to 8 atoms): 9 to 19 s each on 4 vCPUs (AMD EPYC, Intel Xeon).", "ωB97X-D3(BJ) relaxations and vibrations, and single points in four functionals, in PySCF, 2 runs (3 to 5 atoms): 19 to 118 s each on 4 vCPUs (AMD EPYC).", "ωB97X-D3(BJ) relaxations and vibrations, and single points in four functionals, in PySCF (8 atoms): 217 s on 8 vCPUs (AMD EPYC).", "search for a reaction's path, with the learned potential OrbMol-v2, 2 runs (8 atoms): 140 to 229 s each on 16 vCPUs (AMD EPYC, Intel Xeon).", "ωB97X-D3(BJ) saddle search and vibrations, and single points in four functionals, in PySCF (8 atoms): 5,060 s on 8 vCPUs (Intel Xeon).", "ωB97X-D3(BJ) relaxation of a complex, its vibrations, and single points in four functionals, in PySCF (8 atoms): 755 s on 8 vCPUs (Intel Xeon).", "CCSD(T) in a triple-zeta basis, and MP2 in that and a quadruple-zeta one, in PySCF, 2 runs (8 atoms): 556 to 1,385 s each on 16 vCPUs (AMD EPYC).", "CCSD(T) in a triple-zeta basis, and MP2 in that and a quadruple-zeta one, in PySCF (5 atoms): 122 s on 8 vCPUs (AMD EPYC).", "CCSD(T) in a triple-zeta basis, and MP2 in that and a quadruple-zeta one, in PySCF (3 atoms): 7 s on 4 vCPUs (AMD EPYC)."]}